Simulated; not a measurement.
{"property": "how strain changes a point defect's energies", "host": "zinc-blende GaP", "formula": "GaP", "defect": "Mo on a site of Ga", "symbol": "Mo_Ga", "method": "Plane-wave PAW DFT, in a supercell of 256 sites with one k-point away from Γ, Gaussian smearing of 0.01 eV and no symmetry, at 0 K and without vibrations, dispersion or spin–orbit coupling. Each charge starts from its own lowest site, structure and spin, which a search of many sites, rebonded shapes and random moves had found in r²SCAN and HSE06, without strain. HSE06 relaxed the atoms to 0.005 eV/Å without strain, and to 0.01 at each strain of the series. DD-r²SCAN and r²SCAN each moved the atoms again, without strain. Each method has its own lattice and elastic constants, and its cutoff's middle is 390 eV in HSE06, 450 eV in DD-r²SCAN and 450 eV in r²SCAN. DD-r²SCAN is a dielectric-dependent global hybrid on r²SCAN, whose 10.7% of exact exchange is the inverse of r²SCAN's optical permittivity. G₀W₀ gives only the slope of the host's gap, on r²SCAN's orbitals and lattice and among 6×6×6 k-points. Each relaxed cell was searched for lower electronic states, with an open shell's net spin held. A strained one starts from the unstrained structure and magnetic order, so another form may come lower under strain. Dipoles come from the stress less the perfect supercell's, averaged over the defect's own symmetry. Charged formation energies have Kumagai and Oba's correction, with r²SCAN's static permittivity and its slope in the strain. Their dipoles take the band edge's own slope, in place of the program's estimated offset.", "known_error": "Against measurements, and as a share of their mean size, HSE06 missed the volumes of 12 dopants in Si, Ge, GaAs and diamond by 20% on average, the pressure shifts of 16 levels in Si, Ge, GaAs and InP by 19%, and the traceless dipoles of 6 defects in Si and diamond by 26%, with every clear sign right. Most of those levels' shifts are largely the band's own. No other host was checked, and so no oxide or nitride.", "definitions": "Strain and stress are positive in tension. The conventional cell's a lies along x and its b in the plane of x and y, and tensors are listed as xx, yy, zz, yz, xz and xy. The elastic dipole is minus the formation energy's slope in the strain, with the atoms' chemical potentials fixed. The relaxation volume is that energy's slope in the pressure, where 1 Å³ is 6.24 meV/GPa. It's the crystal's change of volume at a fixed number of sites. An atom's listed neighbours are only its nearest, and may leave out bonds that are over about a tenth longer. A charged defect's values depend on where its electrons go, and have the Fermi level tied to the valence band's top unless they name the conduction band. Where a strain splits either edge, dipoles and slopes take its mean, while the series takes the highest valence state and the lowest conduction one. Under biaxial strain the crystal is a film on the named plane with a free face, and under uniaxial stress a bar along the named direction with free sides, both by linear elasticity. Slopes are for the printed orientation under each equivalent plane or direction. The series takes at each sign the one that lowers the energy most, as if the defect could turn. Each charge is oriented and turned by itself, so the difference of two charges' printed slopes needn't be a level's.", "notes": [], "host_crystal": {"space_group": "F-43m", "a_b_c_Å": {"HSE06": [5.465, 5.465, 5.465], "DD-r²SCAN": [5.444, 5.444, 5.444], "r²SCAN": [5.452, 5.452, 5.452]}, "volume_per_atom_Å3": {"HSE06": 20.4, "DD-r²SCAN": 20.17, "r²SCAN": 20.26}, "bulk_modulus_GPa": {"HSE06": 88, "DD-r²SCAN": 91, "r²SCAN": 88}, "elastic_constants_in_HSE06_GPa": {"C11": 142, "C12": 61, "C44": 72}, "band_gap_eV": {"HSE06": 2.27, "DD-r²SCAN": 2.35, "r²SCAN": 1.85}, "gap_under_pressure_meV_per_GPa": {"HSE06": -20.1, "DD-r²SCAN": -17.8, "r²SCAN": -19.1, "G₀W₀": -13.3}, "dipole_to_add_per_unit_charge_for_the_conduction_band_in_HSE06_eV": [-1.8, -1.8, -1.8, 0.0, 0.0, 0.0]}, "states": [{"charge": 1, "net_spin_μB": 2, "structure_in_HSE06": {"point_group_within_0.04_Å": "-43m", "in_words": "One Mo has 4 P at 2.37 Å, and lies on a site of Ga, which in the perfect crystal has 4 neighbours at a mean 2.37 Å. The largest moments, in μB, are 1.58 on Mo.", "nearest_atoms_Å": ["Mo 0.00 0.00 0.00", "P -1.37 -1.37 -1.37", "P 1.37 1.37 -1.37", "P 1.37 -1.37 1.37", "P -1.37 1.37 1.37"]}, "Bader_charges_and_volumes_in_HSE06": "Mo +1.06 e and 18.3 Å³; the perfect host's Ga +0.97 e and 14.6 Å³; the perfect host's P -0.97 e and 26.2 Å³", "elastic_dipole_eV": {"HSE06": [2.3, 2.3, 2.3, 0.0, 0.0, 0.0], "DD-r²SCAN": [2.6, 2.6, 2.6, 0.0, 0.0, 0.0], "r²SCAN": [2.6, 2.6, 2.6, 0.0, 0.0, 0.0]}, "relaxation_volume_Å3": {"HSE06": 4.2, "DD-r²SCAN": 4.7, "r²SCAN": 4.7}, "relaxation_volume_with_the_Fermi_level_at_the_conduction_band_Å3": {"HSE06": 1.0, "DD-r²SCAN": 1.8, "r²SCAN": 1.6}, "slopes_of_the_formation_energy": {"meV_per_%_of_biaxial_strain": {"(0 0 1), (0 1 0), (1 0 0)": {"HSE06": -27, "DD-r²SCAN": -30, "r²SCAN": -29}}, "meV_per_%_of_strain_under_uniaxial_stress": {"[1 1 0], [1 -1 0], [1 0 -1], [0 1 1], [0 1 -1], [1 0 1]": {"HSE06": -13, "DD-r²SCAN": -15, "r²SCAN": -14}}}}, {"charge": 0, "net_spin_μB": 1, "structure_in_HSE06": {"point_group_within_0.04_Å": "-42m", "in_words": "One Mo has 4 P at 2.36 Å, and lies on a site of Ga, which in the perfect crystal has 4 neighbours at a mean 2.37 Å. The largest moments, in μB, are 0.78 on Mo.", "nearest_atoms_Å": ["Mo 0.00 0.00 0.00", "P -1.36 -1.36 -1.37", "P 1.36 1.36 -1.37", "P 1.36 -1.36 1.37", "P -1.36 1.36 1.37"]}, "Bader_charges_and_volumes_in_HSE06": "Mo +0.94 e and 18.6 Å³", "elastic_dipole_eV": {"HSE06": [0.6, 0.6, 2.0, 0.0, 0.0, 0.0], "DD-r²SCAN": [0.9, 0.9, 2.3, 0.0, 0.0, 0.0], "r²SCAN": [0.7, 0.7, 2.2, 0.0, 0.0, 0.0]}, "relaxation_volume_Å3": {"HSE06": 2.0, "DD-r²SCAN": 2.4, "r²SCAN": 2.2}, "slopes_of_the_formation_energy": {"meV_per_%_of_biaxial_strain": {"(0 0 1)": {"HSE06": 4, "DD-r²SCAN": 3, "r²SCAN": 4}, "(0 1 0), (1 0 0)": {"HSE06": -21, "DD-r²SCAN": -25, "r²SCAN": -23}}, "meV_per_%_of_strain_under_uniaxial_stress": {"[1 1 0], [1 -1 0]": {"HSE06": 2, "DD-r²SCAN": 1, "r²SCAN": 2}, "[1 0 -1], [0 1 1], [0 1 -1], [1 0 1]": {"HSE06": -10, "DD-r²SCAN": -12, "r²SCAN": -11}}}}, {"charge": -1, "net_spin_μB": 0, "structure_in_HSE06": {"point_group_within_0.04_Å": "-43m", "in_words": "One Mo has 4 P at 2.34 Å, and lies on a site of Ga, which in the perfect crystal has 4 neighbours at a mean 2.37 Å.", "nearest_atoms_Å": ["Mo 0.00 0.00 0.00", "P -1.35 -1.35 -1.35", "P 1.35 1.35 -1.35", "P 1.35 -1.35 1.35", "P -1.35 1.35 1.35"]}, "Bader_charges_and_volumes_in_HSE06": "Mo +0.80 e and 18.9 Å³", "elastic_dipole_eV": {"HSE06": [0.4, 0.4, 0.4, 0.0, 0.0, 0.0], "DD-r²SCAN": [0.7, 0.7, 0.7, 0.0, 0.0, 0.0], "r²SCAN": [0.5, 0.5, 0.5, 0.0, 0.0, 0.0]}, "relaxation_volume_Å3": {"HSE06": 0.8, "DD-r²SCAN": 1.2, "r²SCAN": 0.9}, "relaxation_volume_with_the_Fermi_level_at_the_conduction_band_Å3": {"HSE06": 4.0, "DD-r²SCAN": 4.0, "r²SCAN": 3.9}, "slopes_of_the_formation_energy": {"meV_per_%_of_biaxial_strain": {"(0 0 1), (0 1 0), (1 0 0)": {"HSE06": -5, "DD-r²SCAN": -8, "r²SCAN": -6}}, "meV_per_%_of_strain_under_uniaxial_stress": {"[1 1 0], [1 -1 0], [1 0 -1], [0 1 1], [0 1 -1], [1 0 1]": {"HSE06": -2, "DD-r²SCAN": -4, "r²SCAN": -3}}}}], "levels": [{"transition": "(+1/0)", "above_the_valence_band_eV": {"HSE06": 0.93, "DD-r²SCAN": 1.01, "r²SCAN": 0.73}, "growth_of_its_distance_from_the_valence_band_meV_per_GPa": {"HSE06": -14, "DD-r²SCAN": -14, "r²SCAN": -15}, "growth_of_its_distance_from_the_conduction_band_meV_per_GPa": {"HSE06": -6, "DD-r²SCAN": -4, "r²SCAN": -4}}, {"transition": "(0/-1)", "above_the_valence_band_eV": {"HSE06": 1.46, "DD-r²SCAN": 1.48, "r²SCAN": 1.14}, "growth_of_its_distance_from_the_valence_band_meV_per_GPa": {"HSE06": -7, "DD-r²SCAN": -8, "r²SCAN": -9}, "growth_of_its_distance_from_the_conduction_band_meV_per_GPa": {"HSE06": -13, "DD-r²SCAN": -10, "r²SCAN": -11}}], "agreement_of_the_methods": "Each of the defect's volumes and slopes has 3 methods. Of the 13 that aren't close to zero, they agree on every sign, and their range is a median 17% of the largest size. They agree on the order of the charges' volumes.", "series_in_HSE06": {"hydrostatic_pressure": {"volume_change_%": [-1.5, 0.0, 1.5], "pressure_GPa": [1.36, 0.0, -1.27], "band_gap_eV": [2.246, 2.271, 2.295], "charge_+1": {"change_in_formation_energy_meV": [35, 0, -33], "the_same_at_the_conduction_band_meV": [10, 0, -9], "mean_distance_from_Mo_to_its_4_nearest_P_Å": [2.362, 2.371, 2.379]}, "charge_0": {"change_in_formation_energy_meV": [17, 0, -16], "mean_distance_from_Mo_to_its_4_nearest_P_Å": [2.353, 2.361, 2.369]}, "charge_-1": {"change_in_formation_energy_meV": [8, 0, -7], "mean_distance_from_Mo_to_its_4_nearest_P_Å": [2.333, 2.341, 2.35]}, "(+1/0)_above_the_valence_band_eV": [0.915, 0.933, 0.951], "(0/-1)_above_the_valence_band_eV": [1.446, 1.456, 1.464]}, "biaxial_strain_on_(0 0 1)_unless_another_is_named": {"strain_%": [-2.0, -1.0, 0.0, 1.0, 2.0], "stress_GPa": [-3.21, -1.55, 0.0, 1.46, 2.82], "volume_change_per_unit_strain": 1.14, "band_gap_eV": [2.046, 2.16, 2.271, 2.114, 1.959], "rise_of_the_valence_top_beyond_its_mean_slope_meV": [81, 38, 0, 71, 139], "what_spin–orbit_coupling_would_add_to_that_rise_meV": [0, 0, 0, -18, -24], "charge_+1": {"change_in_formation_energy_meV": [123, 62, 0, 43, 79], "the_same_at_the_conduction_band_meV": [-102, -49, 0, -114, -233], "mean_distance_from_Mo_to_its_4_nearest_P_Å": [2.358, 2.364, 2.371, 2.377, 2.384]}, "charge_0": {"plane": ["(0 0 1)", "(0 0 1)", null, "(0 1 0)", "(0 1 0)"], "change_in_formation_energy_meV": [-18, -6, 0, -24, -53], "mean_distance_from_Mo_to_its_4_nearest_P_Å": [2.349, 2.355, 2.361, 2.368, 2.375]}, "charge_-1": {"change_in_formation_energy_meV": [-76, -34, 0, -77, -152], "mean_distance_from_Mo_to_its_4_nearest_P_Å": [2.329, 2.335, 2.341, 2.348, 2.355]}, "(+1/0)_above_the_valence_band_eV": [0.792, 0.865, 0.933, 0.866, 0.802], "(0/-1)_above_the_valence_band_eV": [1.398, 1.428, 1.456, 1.403, 1.357]}, "uniaxial_stress_along_[1 1 0]_unless_another_is_named": {"strain_%": [-1.0, 0.0, 1.0], "stress_GPa": [-1.5, 0.0, 1.44], "volume_change_per_unit_strain": 0.56, "band_gap_eV": [2.175, 2.271, 2.183], "rise_of_the_valence_top_beyond_its_mean_slope_meV": [60, 0, 34], "what_spin–orbit_coupling_would_add_to_that_rise_meV": [-17, 0, -6], "charge_+1": {"change_in_formation_energy_meV": [71, 0, 20], "the_same_at_the_conduction_band_meV": [-25, 0, -68], "mean_distance_from_Mo_to_its_4_nearest_P_Å": [2.368, 2.371, 2.374]}, "charge_0": {"direction": ["[1 1 0]", null, "[1 0 -1]"], "change_in_formation_energy_meV": [-4, 0, -12], "mean_distance_from_Mo_to_its_4_nearest_P_Å": [2.358, 2.361, 2.364]}, "charge_-1": {"change_in_formation_energy_meV": [-58, 0, -38], "mean_distance_from_Mo_to_its_4_nearest_P_Å": [2.338, 2.341, 2.344]}, "(+1/0)_above_the_valence_band_eV": [0.859, 0.933, 0.902], "(0/-1)_above_the_valence_band_eV": [1.401, 1.456, 1.43]}}, "run_times": ["HSE06 relaxation and search for lower states of the perfect supercell, in the DFT code (256 atoms): 56 s on one H200.", "HSE06 relaxation and search for lower states, in the DFT code, 3 runs (256 atoms): 62 to 271 s each on one H100.", "HSE06 relaxations and searches for lower states under strain of the perfect supercell, in the DFT code, 4 runs (256 atoms): 92 to 179 s each on one H200.", "HSE06 relaxations and searches for lower states under strain of the perfect supercell, in the DFT code (256 atoms): 179 s on one H100.", "HSE06 relaxations and searches for lower states under strain, in the DFT code, 3 runs (256 atoms): 434 to 1,537 s each on one H100.", "DD-r²SCAN relaxation and search for lower states of the perfect supercell, in the DFT code (256 atoms): 72 s on one H100.", "DD-r²SCAN relaxation and search for lower states, in the DFT code, 3 runs (256 atoms): 86 to 295 s each on one H100.", "r²SCAN relaxation and search for lower states of the perfect supercell, in the DFT code (256 atoms): 176 s on 32 vCPUs (AMD EPYC).", "r²SCAN relaxation and search for lower states, in the DFT code, 3 runs (256 atoms): 397 to 2,836 s each on 32 vCPUs (AMD EPYC 9755, Intel Xeon)."]}